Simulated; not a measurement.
{"film": "amorphous InGaZnO₄ (cooled at 270 K/ps)", "defect": "one H in an oxygen vacancy", "series": "Single H atoms in oxygen vacancies in amorphous InGaZnO₄ (cooled at 270 K/ps), from site to site", "method": "Plane-wave PAW DFT in our DFT code, at the one k-point (¼, ¼, ¼) and at the film's own fixed lattice. r²SCAN found the structures, with the middle of a smooth cutoff at 330 eV in the searches and then at 540 eV. HSE06, DD-PBE0 and HISS are single points at those structures, at 510 eV. DD-PBE0 has 1/ε∞ = 0.279 of exact exchange, by the film's calculated ε∞, and HISS is a double range-separated hybrid. An even number of electrons was relaxed without spin, and then tested for a lower magnetic state in r²SCAN, but in the hybrids only at saddles with a narrow gap. \"HSE06, relaxed\" is no single point, but has each structure converged again in HSE06. At each charge DFT relaxed starting structures about the site, and for a full shell that stayed there a learned potential proposed more. The lowest form at the site was taken, which needn't be the lowest in the cell. Where hops were searched, it then settled, step by step, into any lower minimum that it reaches with its electrons kept, either over less than 0.2 eV or, if that minimum is no hop away, by a way no higher than its lowest hop. Values are for the settled form unless they say otherwise. Only forms with the H on metal were searched, and a hydroxyl beside trapped electrons may lie lower. Further electrons count as the defect's if a metal within 4.2 Å of the H has a good share of them, so their trap may be a new bond beside it. Some starts at −1 moved metals or an O by 1 to 3 Å to make room for one, and how fast such a form arises is unknown. The learned potential followed up only the first round of those starts, and only where that gave a new or lower form. A hop moves an O or H by over 1.5 Å to another site, or changes what an H is bonded to. It keeps any trapped electrons at every minimum and saddle on its way, and in r²SCAN has a barrier back of at least 0.15 eV. Its barrier is r²SCAN's highest saddle over the start, with no zero-point energy or correction for images. Where it has several, those within 0.1 eV of that one were tested too, and some lower ones, as where its prefactor is large. Its rate adds the waiting time over any of them that lengthens the wait by a quarter or more in some method. An untested one may still be the slowest. A rate is along that one way, and counts no time in any minimum but the start. A hop's end may fall further. A single hop may be undone, so these aren't the activation energies of diffusion. Climbing-image nudged elastic bands (NEBs) ran towards the likeliest neighbouring minima. A saddle was sought at each hump, and any that converged was relaxed down both sides, until saddles, or NEBs with no hump, joined the two ends, or a few rounds had run. The lowest hops found are given, with each sort of end in turn. Rates are from harmonic transition-state theory with quantum modes and no thermal expansion, times Skodje and Truhlar's tunnelling factor for a parabolic barrier. A prefactor is one saddle's rate divided by exp(−barrier/kT), so it includes the zero-point energy, which the barrier leaves out. Every method's rate has r²SCAN's prefactor, in which any other mode within 15 cm⁻¹ of zero counts as 15. The modes are the whole cell's, at the lower cutoff. Structures and charges are r²SCAN's. In, Ga and Zn count as bonded to O within 2.65, 2.35 and 2.5 Å, and to H within 2.45, 2.2 and 2.25. A bond to O is broken or made if it passes that by 0.15 Å on both sides. Coordinates are in Å from the O, the vacant site, the H or the middle of two H.", "film's_making": "The film is modelled by 8 cubic, periodic and stoichiometric cells of 168 atoms, with no surface and no hydrogen of their own. A learned potential cooled each from a melt, at 270 K/ps from 1,900 to 700 K, at no pressure. r²SCAN relaxed the cells to zero pressure, though a cube keeps a shear stress of about 1 GPa, and aged them: it put a vacancy (neutral, and +2) or a proton at each O, or a hydride beside each metal atom, relaxed, undid that and relaxed again, and kept any form that was over 0.04 eV lower with no O–O or metal–metal bond. A wider search can still find lower ones. A sputtered or ALD film isn't made so, and its structure may differ.", "known_errors": "At 34 sites r²SCAN's search was repeated with twice the effort and another seed. Of their 50 lowest barriers, 37 stayed within 0.05 eV. The rest moved by a median of 24%, and three several-fold, mostly as the defect began in another form. At the full cutoff and with opposite finite differences, 12 hops' r²SCAN prefactors moved by 0.08 of a decade (root mean square; 20%), but the harmonic approximation itself wasn't tested. Converged again in cells eight times as large, in r²SCAN at the lower cutoff, 61 barriers moved by 0.10 eV (root mean square; 12% of their mean), and most where the defect rearranges the film widely. Nine more had saddles whose filled level lay over r²SCAN's conduction edge or within 0.3 eV of it, and at least four of those ionised. Even with their electrons kept at the defect, the nine fell by 25% on average (17% in HSE06 at those structures), and two by over 75%. At the same structures, 31 r²SCAN barriers differed in VASP by 0.05 eV (root mean square; 6%). Against the RPA at the same structures, 36 barriers of defects with H were on average 12% lower in r²SCAN, and 7 to 8% in HSE06 and DD-PBE0, while HISS's scattered by 12%. For 24 of bare vacancies, the root mean square difference was 5% in HSE06 and DD-PBE0, 10% in r²SCAN and 14% in HISS.", "lab_check": "We found no measured barrier or rate that is known to be this defect's, so these values are unchecked. Models of films' anneals and transistors' drift that were built on like calculations have missed their tests against measurements.", "cell": {"atoms": "In24 Ga24 Zn24 O96", "side_Å": 12.9, "film's_density_g/cm³": 5.75}, "site": "cell 7, site 137 (In2Zn2), an O that was chosen at random, apart from its cell's others", "charges": [{"charge": "+1", "start": {"vacant_O_site_in_the_perfect_film": {"its_metals_(and_how_many_O_each_has)": "Zn at 1.98 Å (6 O), Zn at 2.00 Å (4 O), In at 2.17 Å (5 O), In at 2.18 Å (6 O)", "Bader_charge_e": -1.29, "electron's_potential_energy_over_the_mean_at_O_eV": -0.07}, "hydrogen_is": "H on metal", "hydrogen": [{"nearest_O_Å": 2.825, "its_metals": "Zn at 1.78 Å (3 O), Zn at 1.85 Å (5 O), In at 2.28 Å (5 O)", "Bader_charge_e": -0.48}]}, "search": "36 relaxations at neighbouring places, 27 NEBs and 40 saddles", "ionising": "It can give electrons to the conduction band, as it becomes a hydroxyl. In r²SCAN the lowest such way found has its top 1.59 eV over the start. That is only an upper bound, and has no rate, since the band lies well over its true edge at this k-point. That way is lower than any hop that was found at this charge, so in r²SCAN it would probably ionise first.", "hops": [{"hop": "from H on metal to a hydroxyl", "saddles_on_the_way": 1, "H_moves_Å": [2.84], "film's_change": {"furthest_move": "Zn by 0.48 Å", "bonds_broken": "1 Zn–O"}, "saddle": {"its_unstable_mode_moves_most": "H", "hydrogen": [{"nearest_O_Å": 1.42, "next_O_Å": 2.77, "between_those_O_Å": 3.5, "nearest_O's_metals": "Ga at 1.85 Å (4 O), Zn at 2.03 Å (4 O), Zn at 2.20 Å (5 O)", "its_metals": "Zn at 1.77 Å (3 O), Zn at 2.03 Å (3 O)", "Bader_charge_e": 0.0}], "atoms_within_3.5_Å_of_the_moving_H_xyz": "H 0.00 0.00 0.00; O -0.38 1.17 -0.72; Zn -0.72 0.23 1.60; Zn 0.74 -1.88 0.03; Ga -0.80 0.64 -2.44; Zn 1.02 2.49 0.36; O 1.91 -1.37 -1.47; O 2.56 1.34 -0.09; O 0.27 1.95 2.17; O -2.58 -1.28 0.53; Zn -1.76 2.51 -0.08; O -2.44 1.39 1.34; Ga -2.11 -2.07 -1.07; O -1.84 -0.90 -2.46; Ga 3.14 -0.28 -0.72; O -0.61 -3.06 -0.86", "imaginary_wavenumber_cm⁻¹": 1339}, "end": {"hydrogen_is": "a hydroxyl", "hydrogen": [{"nearest_O_Å": 0.977, "next_O_Å": 2.07, "between_those_O_Å": 3.0, "nearest_O's_metals": "Ga at 1.90 Å (4 O), Zn at 2.08 Å (4 O), Zn at 2.48 Å (4 O)", "Bader_charge_e": 0.61}], "trapped_electrons": {"of_the_highest_filled_level": "In with 5 O has 18% (and gains 0.64 e), Zn with 4 O has 15% (and gains 0.36 e), Zn with 3 O has 5% (and gains 0.10 e)", "closest_of_those_metals": "In–Zn at 2.65 Å, against 3.12 in the perfect film"}}, "end_over_the_start_eV": {"r²SCAN": 0.63, "HSE06": 0.56, "DD-PBE0": 0.59, "HISS": 0.69, "HSE06, relaxed": 0.52}, "barrier_eV": {"r²SCAN": 1.67, "HSE06": 1.8, "DD-PBE0": 1.86, "HISS": 2.07, "HSE06, relaxed": 1.79}, "barrier's_range_across_methods": {"eV": 0.4, "percent_of_their_mean": 22}, "zero-point_change_eV": -0.06, "rates": {"100 °C": {"prefactor_THz": 1200.0, "log10_of_the_rate_per_second": {"r²SCAN": -7.4, "HSE06": -9.2, "DD-PBE0": -10.0, "HISS": -12.8, "HSE06, relaxed": -9.1}, "range_in_decades": 5.4, "H's_rate_over_D's": 3.8}, "250 °C": {"prefactor_THz": 380.0, "log10_of_the_rate_per_second": {"r²SCAN": -1.5, "HSE06": -2.8, "DD-PBE0": -3.3, "HISS": -5.3, "HSE06, relaxed": -2.6}, "range_in_decades": 3.9, "H's_rate_over_D's": 2.0}, "400 °C": {"prefactor_THz": 270.0, "log10_of_the_rate_per_second": {"r²SCAN": 2.0, "HSE06": 1.0, "DD-PBE0": 0.5, "HISS": -1.0, "HSE06, relaxed": 1.0}, "range_in_decades": 3.0, "H's_rate_over_D's": 1.7}}}, {"hop": "from H on metal to a hydroxyl", "saddles_on_the_way": 1, "H_moves_Å": [2.69], "film's_change": {"furthest_move": "In by 0.82 Å", "move_over_0.5_Å": "1 In, 1 O and 1 Zn", "bonds_broken": "2 In–O and 1 Zn–O"}, "saddle": {"its_unstable_mode_moves_most": "H", "hydrogen": [{"nearest_O_Å": 1.469, "its_metals": "Zn at 1.69 Å (4 O), In at 1.96 Å (4 O)", "Bader_charge_e": -0.13}], "atoms_within_3.5_Å_of_the_moving_H_xyz": "H 0.00 0.00 0.00; O -1.17 0.01 0.89; Zn 0.13 0.80 -1.49; In 1.32 -1.26 0.71; In -1.80 -1.85 -0.30; O 1.07 2.42 -0.57; Zn -1.84 1.89 0.65; O 1.66 0.43 2.14; O 0.01 -2.75 -0.07; O -1.59 -0.81 -2.14; O -1.67 1.87 -1.37; In -0.47 0.18 2.96; O 0.29 -1.82 2.60; In 2.07 2.21 1.17", "imaginary_wavenumber_cm⁻¹": 1173}, "end": {"hydrogen_is": "a hydroxyl", "hydrogen": [{"nearest_O_Å": 0.972, "next_O_Å": 2.53, "between_those_O_Å": 3.02, "nearest_O's_metals": "Zn at 2.07 Å (5 O), In at 2.26 Å (6 O), In at 2.42 Å (5 O)", "Bader_charge_e": 0.48}], "trapped_electrons": {"of_the_highest_filled_level": "In with 3 O has 18% (and gains 0.82 e), Zn with 4 O has 13% (and gains 0.36 e)", "closest_of_those_metals": "In–Zn at 2.64 Å, against 3.12 in the perfect film"}}, "end_over_the_start_eV": {"r²SCAN": 0.72, "HSE06": 0.61, "DD-PBE0": 0.62, "HISS": 0.68, "HSE06, relaxed": 0.6}, "barrier_eV": {"r²SCAN": 1.72, "HSE06": 1.77, "DD-PBE0": 1.81, "HISS": 1.95, "HSE06, relaxed": 1.77}, "barrier's_range_across_methods": {"eV": 0.23, "percent_of_their_mean": 13}, "zero-point_change_eV": 0.0, "rates": {"100 °C": {"prefactor_THz": 12.0, "log10_of_the_rate_per_second": {"r²SCAN": -10.1, "HSE06": -10.8, "DD-PBE0": -11.3, "HISS": -13.2, "HSE06, relaxed": -10.8}, "range_in_decades": 3.1, "H's_rate_over_D's": 2.4}, "250 °C": {"prefactor_THz": 7.5, "log10_of_the_rate_per_second": {"r²SCAN": -3.7, "HSE06": -4.2, "DD-PBE0": -4.6, "HISS": -5.9, "HSE06, relaxed": -4.1}, "range_in_decades": 2.2, "H's_rate_over_D's": 1.7}, "400 °C": {"prefactor_THz": 6.5, "log10_of_the_rate_per_second": {"r²SCAN": -0.1, "HSE06": -0.4, "DD-PBE0": -0.7, "HISS": -1.8, "HSE06, relaxed": -0.4}, "range_in_decades": 1.7, "H's_rate_over_D's": 1.5}}}, {"hop": "H moves among the metals", "saddles_on_the_way": 1, "H_moves_Å": [3.88], "film's_change": {"furthest_move": "Zn by 1.08 Å", "move_over_0.5_Å": "1 Zn and 1 O", "bonds_broken": "1 Zn–O", "bonds_made": "1 Zn–O"}, "saddle": {"its_unstable_mode_moves_most": "H", "hydrogen": [{"nearest_O_Å": 2.283, "its_metals": "Ga at 1.74 Å (4 O), In at 2.29 Å (5 O)", "Bader_charge_e": -0.48}], "atoms_within_3.5_Å_of_the_moving_H_xyz": "H 0.00 0.00 0.00; Ga -0.90 0.55 -1.38; O -1.57 1.66 0.06; In -1.42 0.38 1.76; Zn 2.02 0.02 -1.18; O 0.47 -0.46 -2.25; O 0.34 -0.60 2.39; O 2.78 -1.04 0.23; O -2.40 -1.56 1.17; In 1.34 -2.47 1.43; O -2.58 -0.18 -1.82; Ga 0.78 -2.27 -2.09; Zn -0.02 3.12 0.87; O -0.27 2.14 2.52; O 0.87 -3.18 -0.45; Zn -2.56 -1.98 -1.04; O -0.86 1.80 -2.80", "imaginary_wavenumber_cm⁻¹": 309}, "end": {"hydrogen_is": "H on metal", "hydrogen": [{"nearest_O_Å": 2.453, "its_metals": "Zn at 1.69 Å (3 O), Ga at 1.89 Å (4 O), In at 2.41 Å (5 O)", "Bader_charge_e": -0.48}]}, "end_over_the_start_eV": {"r²SCAN": 1.74, "HSE06": 1.71, "DD-PBE0": 1.7, "HISS": 1.7, "HSE06, relaxed": 1.71}, "barrier_eV": {"r²SCAN": 2.22, "HSE06": 2.24, "DD-PBE0": 2.26, "HISS": 2.36, "HSE06, relaxed": 2.24}, "barrier's_range_across_methods": {"eV": 0.15, "percent_of_their_mean": 6}, "zero-point_change_eV": 0.0, "rates": {"100 °C": {"prefactor_THz": 4.8, "log10_of_the_rate_per_second": {"r²SCAN": -17.3, "HSE06": -17.6, "DD-PBE0": -17.8, "HISS": -19.2, "HSE06, relaxed": -17.6}, "range_in_decades": 2.0, "H's_rate_over_D's": 1.2}, "250 °C": {"prefactor_THz": 5.0, "log10_of_the_rate_per_second": {"r²SCAN": -8.7, "HSE06": -8.9, "DD-PBE0": -9.0, "HISS": -10.1, "HSE06, relaxed": -8.9}, "range_in_decades": 1.4, "H's_rate_over_D's": 1.2}, "400 °C": {"prefactor_THz": 5.2, "log10_of_the_rate_per_second": {"r²SCAN": -3.9, "HSE06": -4.1, "DD-PBE0": -4.2, "HISS": -5.0, "HSE06, relaxed": -4.1}, "range_in_decades": 1.1, "H's_rate_over_D's": 1.2}}}]}], "note_on_the_runs": "A run of rough relaxations has up to four, with the time of all and the steps of the longest.", "run_times": ["rough r²SCAN relaxations of a search, in our DFT code, 9 runs (168 atoms): 314 to 584 s each on 8 vCPUs (AMD EPYC).", "rough r²SCAN bands, with their saddles and descents, in our DFT code, 27 runs (168 atoms): 120 to 2,495 s each on 8 vCPUs (AMD EPYC).", "r²SCAN saddle search and single point, in our DFT code, 4 runs (168 atoms): 220 to 269 s each on 8 vCPUs (AMD EPYC).", "single points in HSE06, DD-PBE0, HISS, with the search for lower states, in our DFT code, 6 runs (168 atoms): 37 to 99 s each on one H200.", "HSE06 saddle search and single point, in our DFT code, 3 runs (168 atoms): 26 to 31 s each on one H200.", "r²SCAN relaxation and single point, in our DFT code, 3 runs (168 atoms): 207 to 245 s each on 8 vCPUs (AMD EPYC).", "HSE06 relaxation and single point, in our DFT code, 3 runs (168 atoms): 21 to 27 s each on one H200.", "the whole cell's rough r²SCAN force constants, by finite differences, in our DFT code, 4 runs (168 atoms): 170 to 420 s each on one H200."]}